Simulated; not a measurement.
{"formula": "Cs3NdAs2O6", "space_group": "P-3m1", "property": "refractive index and optical absorption", "method": {"name": "r²SCAN by independent particles, moved to HSE06's gap, without excitons, local fields, phonons or spin–orbit coupling", "program": "our DFT code", "known_error": "We have no test with 4f electrons held in the core, and in our tests on 54 other crystals with direct gaps over 1.2 eV, it missed the refractive index measured below the gap by 3% on average."}, "notes": ["The 4f electrons of Nd are held in the core, so every transition from or to them is missing, and the real crystal can absorb light below these onsets.", "The remaining notes are on the crystal's structure and ground state.", "Nd is calculated as trivalent, with its 4f electrons held in the core, so their moment and levels are left out. Its PAW file is pslibrary's, regenerated with an added f projector that was set by agreement with VASP.", "The gap in r²SCAN is usually too narrow, but the 4f levels that are left out, above all Pr's and Tb's, can really lie inside a wide gap, and make the real one narrower still."], "values": {"refractive_index_at_long_wavelengths": 1.83, "electronic_permittivity": 3.35, "refractive_index_at_589_nm": 1.87, "refractive_index_at_589_nm_by_polarisation": {"across c": 1.9, "along c": 1.82}, "birefringence_at_long_wavelengths": 0.07, "birefringence_at_589_nm": 0.077, "abbe_number": 29, "onset_of_direct_absorption_at_1_per_μm_eV": 4.39, "onset_above_band_gap_eV": 0.0, "onset_of_direct_absorption_at_10_per_μm_eV": 4.77, "direct_absorption_at_589_nm_per_μm": 0, "efficiency_of_an_ideal_solar_cell_0.5_μm_thick_by_direct_absorption_percent": 0.0}, "structure": {"cell": {"a": 6.172, "c": 7.856}, "sites": [["Cs", "1a", 0, 0, 0], ["Cs", "2d", "1/3", "2/3", 0.3105], ["Nd", "1b", 0, 0, 0.5], ["As", "2d", "1/3", "2/3", 0.7695], ["O", "6i", 0.1844, 0.8156, 0.671]], "relaxed_in": "r²SCAN", "starting_structure": "a guess, made by putting other elements into another crystal's structure, and relaxing or resizing it with learned potentials"}, "ground_state": {"method": "r²SCAN", "program": "our DFT code", "energy_above_hull_meV_per_atom": 0, "magnetic_order_without_4f_moments": "none"}, "notes_on_the_results": {"notes": ["Every transition is moved up by 0.74 eV, which makes the least direct gap 4.39 eV, as in HSE06. That is also its band gap.", "The transition across r²SCAN's least direct gap, at Γ, is allowed: its Kane energy 2|p|²/m is 1.48 eV, as a mean over polarisations (2.2 across c and 0.00 along c). That is summed over the 2 transitions within about 0.03 eV of the lowest.", "Some polarisation reaches 1 per μm at 4.39 eV, and at 4.60 eV all of them do, a spread of 0.21 eV. By axis, it is first reached at 4.39 eV across c and 4.60 eV along c.", "Up to 11 eV, the mean ε₂, smoothed by 0.1 eV, has peaks of 2.3 at 5.0 eV, 1.7 at 5.8 eV, 3.6 at 7.1 eV and 3.3 at 9.5 eV.", "The onsets share the error of HSE06's gap. In our tests on crystals other than halides to which it gave 4 to 6 eV, HSE06 missed 14 measured band gaps by 0.4 eV on average, nearly always too narrow, and 28 edges of absorption by as much, either way."]}, "run_times": {"this_property": ["Our DFT code, HSE06 single point with band energies (12 atoms, 18 k-points, bands at 3 k-points): 64 s on 16 vCPUs (Intel Xeon).", "Our DFT code, r²SCAN single point with independent-particle optics (12 atoms, 100 k-points, 107 bands, k·p interpolation between the k-points): 48 s on 4 vCPUs (Intel Xeon).", "Our DFT code, r²SCAN single point with independent-particle optics (12 atoms, 100 k-points, 1 k-point for the optics, 31 empty bands): 16 s on 4 vCPUs (Intel Xeon).", "Together these used 21 vCPU-minutes."]}}